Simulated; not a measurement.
{"formula": "Pt(IO3)4", "space_group": "P-1", "property": "orbital make-up of the electronic states", "method": {"name": "r²SCAN+rVV10, with Löwdin's projections of the states", "program": "our DFT code", "known_error": "In our tests on 61 crystals, our DFT code and VASP agreed within 0.05 eV on a centre and 1 point on a share nine times in ten, but another choice of orbitals often changes a share by 10 to 60% of itself, and typically moves a centre by 0.1 eV, or by 0.3 for an early metal's d and 0.7 for a metal's p."}, "notes": ["Our DFT code projects the states on free atoms' orbitals, made orthogonal by Löwdin's method, and our own script averages over energy, so counts and shares are approximate.", "A shell's centre is the mean energy of the middle 80% of its filled states, over all its element's atoms, and its marks are the means around their 10% and 90% points. Its count includes its share of the bonds, so a formally empty shell has one too.", "What a shell has below the lowest energy that is counted, as in the 2s bands of N, O and F, is left out, so its count can be short.", "Energies are from the valence-band top, and states are counted down to −12 eV. A shell may have gaps between its marks, so its centre is a mean and needn't be a level. Weight in a distant band can pull a mark far out, and the centre too.", "The shares of the highest filled and the lowest empty state are means over any states that are degenerate with them. Those within 0.3 eV can differ, since a flatter band nearby can outweigh that state.", "The rest of the states lies in shells that aren't named, such as most elements' outer s, or in no orbital, as between the atoms. Most metals' empty p shells aren't projected on, so their neighbours' counts and shares take in part of that weight.", "These states are calculated without spin–orbit coupling, which would split I 5p and Pt 5d.", "The remaining notes are on the crystal's structure and ground state.", "In our tests on compounds of Rh, Ir, Pd, Pt or Au with oxygen or a halogen, the gap in r²SCAN+rVV10 was typically 30 to 50% narrower than HSE06's, which may itself be too wide."], "values": {"filled_shells": {"Pt 5d": {"electrons_per_atom": 7.5, "centre_eV": -3.49, "lower_mark_eV": -7.0, "upper_mark_eV": -0.2}, "I 5p": {"electrons_per_atom": 2.2, "centre_eV": -5.39, "lower_mark_eV": -7.6, "upper_mark_eV": -1.9}, "O 2p": {"electrons_per_atom": 4.8, "centre_eV": -2.88, "lower_mark_eV": -6.5, "upper_mark_eV": -0.8}}, "shares_within_0.3_eV_of_the_valence_band_top_percent": {"O 2p": 61, "Pt 5d": 31, "I 5p": 4, "the rest": 4}, "shares_within_0.3_eV_of_the_conduction_band_bottom_percent": {"Pt 5d": 34, "O 2p": 33, "I 5p": 19, "the rest": 14}, "shares_of_the_highest_filled_state_percent": {"O 2p": 60, "Pt 5d": 35, "I 5p": 2, "the rest": 3}, "shares_of_the_lowest_empty_state_percent": {"Pt 5d": 34, "O 2p": 31, "I 5p": 19, "the rest": 15}}, "structure": {"cell": {"a": 4.718, "b": 6.434, "c": 8.215, "alpha": 86.18, "beta": 87.72, "gamma": 89.06}, "sites": [["Pt", "1a", 0, 0, 0], ["I", "2i", 0.0126, 0.2968, 0.6557], ["I", "2i", 0.4934, 0.2213, 0.2474], ["O", "2i", 0.1797, 0.2322, 0.8576], ["O", "2i", 0.1851, 0.55, 0.6189], ["O", "2i", 0.1773, 0.0502, 0.2102], ["O", "2i", 0.2681, 0.1487, 0.5388], ["O", "2i", 0.318, 0.8026, 0.9541], ["O", "2i", 0.324, 0.4588, 0.1863]], "relaxed_in": "r²SCAN+rVV10", "starting_structure": "a guess, made by putting other elements into another crystal's structure, and relaxing or resizing it with learned potentials"}, "ground_state": {"method": "r²SCAN+rVV10", "program": "our DFT code", "energy_above_hull_meV_per_atom": 13, "magnetic_order": "none"}, "run_times": {"this_property": ["Our DFT code, r²SCAN+rVV10 single point with density of states (17 atoms, 72 k-points, 756-point k-mesh for the density of states): 79 s on 16 vCPUs (Intel Xeon)."]}}